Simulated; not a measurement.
{"series": "Pairs of Hf on a site of Al with a defect between the sites in wurtzite AlN, at the charge 0", "what_changes": "the partner", "about": "These values are gathered from the members' own records, and the series may have further members that aren't given here. A pair of members is compared in the methods that have both. The methods disagree on it if two put it in opposite orders, each by more than any stated margin, and it's otherwise too close to tell if one is within that margin. Signs are counted likewise. A percentage is null where the mean size is within the margin. Agreement between methods doesn't show that they're right.", "quantities": [{"quantity": "the relaxation volume, in Å³", "methods_and_checks": ["Plane-wave PAW DFT, from supercells' stresses, with each method on its own lattice. Against measurements, and as a share of their mean size, HSE06 missed the volumes of 12 dopants in Si, Ge, GaAs and diamond by 20% on average, the pressure shifts of 16 levels in Si, Ge, GaAs and InP by 19%, and the traceless dipoles of 6 defects in Si and diamond by 26%, with every clear sign right. Most of those levels' shifts are largely the band's own. No other host was checked, and so no oxide or nitride."], "members": [{"member": "an interstitial H", "HSE06": 10.9, "DD-r²SCAN": 10.9, "r²SCAN": 10.9}, {"member": "an interstitial N", "HSE06": 17.0, "DD-r²SCAN": 16.9, "r²SCAN": 17.1}], "agreement": {"margin": 0.7, "all methods": {"on_each_member's_sign": {"agree": 2, "disagree": 0}, "on_each_pair's_order": {"agree": 1, "disagree": 0}}, "DD-r²SCAN against HSE06": {"on_each_member's_sign": {"agree": 2, "disagree": 0}, "on_each_pair's_order": {"agree": 1, "disagree": 0}, "mean_difference": -0.05, "mean_absolute_difference_as_percent_of_the_mean_size": 0.4, "mean_absolute_difference_in_changes_between_members_as_percent_of_their_mean_size": 1.6}, "r²SCAN against HSE06": {"on_each_member's_sign": {"agree": 2, "disagree": 0}, "on_each_pair's_order": {"agree": 1, "disagree": 0}, "mean_difference": 0.05, "mean_absolute_difference_as_percent_of_the_mean_size": 0.4, "mean_absolute_difference_in_changes_between_members_as_percent_of_their_mean_size": 1.6}}}]}